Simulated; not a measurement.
{"formula": "Gd2IrO6", "space_group": "P2_12_12_1", "property": "phonon spectrum", "method": {"name": "harmonic phonons by finite displacements in r²SCAN", "program": "The DFT code for the forces and phonopy 4.13 for the interpolation, with our own scripts for the force constants and sums", "known_error": "In our tests of r²SCAN on magnetic insulators, mostly with a U, the highest optical frequency at Γ, without any longitudinal shift, was typically 1% from the measured one and at worst 35% (17 crystals), and the entropy, which lacks the spins' part, up to 22% too low (4)."}, "notes": ["The force constants are from frozen waves at 8 distinct wavevectors, on a superlattice that is at least 10 Å across.", "Its magnetic state has less symmetry than its space group, as has any distortion that comes with it, which can split modes, and where it makes two kinds of one named point, the softer is listed.", "The LO–TO splitting is from Born charges and ε∞ found by perturbation theory with PBEsol+U, on the crystal as relaxed in PBEsol+U, with a U of 2.5 eV on Ir, so the longitudinal modes and the highest frequency are less sure than the rest.", "The optical frequencies at Γ are without the shift of the longitudinal modes.", "The sums over the modes are given whether or not the crystal survives to each temperature, and leave out anharmonicity, thermal expansion and the spins' part.", "An instability between the calculated wavevectors could be missed, as could a weak one to a uniform strain.", "The Debye temperature is that of a Debye spectrum with the same mean frequency, and can lie far from the usual one, which rests on the sound waves.", "The dispersion's lines are in the reciprocal axes of the conventional cell, and run from Γ up to the wave that doubles the primitive cell. A point with * is interpolated, which is least sure for the lowest branches, and can make a real mode imaginary. At ζ = 0 the longitudinal modes have their shift for that direction. The moments make some equivalent directions unlike. Each line is only one of those, and its indices don't say which. Only the lowest and the highest modes are listed, and … stands for the rest.", "Wavevectors q are in the reciprocal axes of the conventional cell.", "The values leave out spin–orbit coupling.", "The remaining notes are on the crystal's structure and ground state.", "With spin–orbit coupling a gap in r²SCAN is usually too narrow, so it needn't be nearer the real one than the gap without.", "The magnetic orders were compared without spin–orbit coupling, which is strong on Ir, and can change which is lowest.", "r²SCAN can choose the wrong magnetic order, or give one to a crystal that really has none."], "caution": "The crystal's structure or ground state is in some doubt; see the notes after the results.", "values": {"has_imaginary_modes": false, "highest_frequency_cm-1": 751, "optical_frequencies_at_gamma_cm-1": [64, 67, 77, 79, 82, 90, 91, 97, 98, 99, 102, 105, 107, 111, 116, 119, 128, 133, 133, 136, 142, 142, 147, 154, 156, 159, 160, 160, 161, 162, 163, 165, 172, 175, 185, 188, 189, 231, 236, 238, 241, 246, 253, 255, 255, 284, 291, 295, 301, 310, 311, 313, 314, 325, 330, 336, 338, 341, 351, 353, 364, 375, 379, 379, 384, 389, 403, 406, 434, 446, 447, 448, 454, 457, 468, 480, 491, 504, 508, 515, 521, 527, 528, 556, 558, 563, 568, 576, 579, 597, 597, 599, 600, 607, 609, 614, 646, 652, 661, 685, 696, 727, 745, 747, 750], "highest_longitudinal_frequency_at_gamma_cm-1": 751, "frequencies_at_zone_boundary_cm-1": {"q = (0, 0, 1/2)": [41, 41, 44, 44, 78, 78, 82, 82, 87, 87, 94, 94, 98, 98, 108, 108, 112, 112, 124, 124, 130, 130, 139, 139, 140, 140, 151, 151, 160, 160, 162, 162, 170, 170, 176, 176, 180, 180, 194, 194, 233, 233, 236, 236, 253, 253, 256, 256, 285, 285, 300, 300, 311, 311, 313, 313, 325, 325, 336, 336, 348, 348, 361, 361, 381, 381, 387, 387, 402, 402, 431, 431, 448, 448, 454, 454, 465, 465, 495, 495, 500, 500, 521, 521, 530, 530, 560, 560, 567, 567, 579, 579, 591, 591, 603, 603, 611, 611, 644, 644, 670, 670, 693, 693, 743, 743, 751, 751], "q = (0, 1/2, 0)": [43, 43, 50, 50, 76, 77, 80, 81, 88, 88, 94, 95, 102, 102, 107, 107, 112, 113, 118, 118, 126, 126, 135, 135, 148, 149, 154, 154, 160, 161, 165, 165, 169, 171, 173, 174, 176, 176, 192, 192, 236, 236, 240, 240, 247, 248, 256, 256, 285, 285, 297, 297, 310, 310, 313, 314, 331, 332, 337, 337, 348, 350, 360, 361, 375, 375, 382, 383, 394, 395, 429, 429, 448, 448, 449, 451, 474, 474, 486, 488, 508, 511, 514, 515, 532, 532, 556, 556, 572, 572, 581, 582, 596, 596, 602, 602, 607, 608, 648, 649, 675, 676, 684, 685, 737, 738, 749, 750], "q = (1/2, 0, 0)": [58, 59, 74, 74, 76, 76, 81, 81, 87, 87, 93, 93, 97, 97, 104, 104, 106, 106, 121, 122, 130, 131, 139, 139, 142, 142, 147, 147, 156, 156, 162, 163, 169, 169, 176, 176, 180, 181, 205, 205, 230, 230, 239, 240, 249, 250, 257, 257, 278, 279, 290, 290, 307, 307, 317, 318, 335, 336, 339, 341, 356, 356, 371, 371, 381, 381, 394, 394, 403, 403, 409, 411, 448, 449, 452, 453, 463, 463, 485, 486, 503, 505, 519, 520, 544, 544, 554, 555, 575, 575, 577, 578, 591, 591, 601, 601, 614, 615, 651, 651, 678, 680, 686, 687, 728, 730, 732, 735], "q = (0, 1/2, 1/2)": [59, 59, 62, 62, 66, 66, 69, 69, 95, 95, 101, 101, 102, 102, 109, 109, 115, 115, 116, 116, 123, 123, 132, 132, 143, 143, 144, 144, 159, 159, 168, 168, 173, 173, 176, 176, 185, 185, 188, 188, 236, 236, 239, 239, 252, 252, 253, 253, 287, 287, 291, 291, 309, 309, 313, 313, 330, 330, 336, 336, 353, 353, 357, 357, 380, 380, 386, 386, 406, 406, 419, 419, 448, 448, 454, 454, 470, 470, 492, 492, 505, 505, 516, 516, 533, 533, 558, 558, 568, 568, 582, 582, 593, 593, 601, 601, 615, 615, 645, 645, 675, 675, 685, 685, 738, 738, 750, 750], "q = (1/2, 0, 1/2)": [62, 62, 71, 71, 80, 80, 81, 81, 90, 90, 91, 91, 96, 96, 99, 99, 106, 106, 120, 120, 137, 137, 138, 138, 145, 145, 150, 150, 151, 151, 164, 164, 167, 167, 171, 171, 182, 182, 205, 205, 233, 233, 239, 239, 244, 244, 260, 260, 279, 279, 289, 289, 306, 306, 320, 320, 333, 333, 336, 336, 365, 365, 369, 369, 388, 388, 391, 391, 400, 400, 408, 408, 448, 448, 452, 452, 463, 463, 484, 484, 511, 511, 514, 514, 544, 544, 553, 553, 576, 576, 577, 577, 593, 593, 602, 602, 615, 615, 640, 640, 680, 680, 689, 689, 729, 729, 734, 734], "q = (1/2, 1/2, 0)": [63, 64, 69, 70, 76, 77, 80, 80, 89, 89, 91, 91, 96, 97, 102, 102, 113, 113, 118, 119, 130, 131, 140, 140, 144, 144, 147, 147, 154, 155, 159, 159, 167, 167, 174, 175, 193, 193, 194, 194, 233, 234, 243, 244, 250, 250, 251, 252, 281, 283, 283, 284, 309, 309, 316, 318, 337, 338, 343, 344, 355, 356, 369, 370, 380, 381, 390, 391, 404, 406, 409, 412, 450, 451, 451, 452, 472, 473, 474, 476, 510, 511, 518, 520, 544, 545, 551, 551, 568, 569, 573, 574, 597, 598, 599, 599, 628, 631, 636, 638, 682, 683, 684, 684, 730, 730, 732, 733], "q = (1/2, 1/2, 1/2)": [67, 67, 67, 67, 75, 75, 75, 75, 90, 90, 91, 91, 103, 103, 103, 103, 113, 113, 113, 113, 137, 137, 138, 138, 146, 146, 147, 147, 156, 156, 157, 157, 167, 167, 168, 168, 194, 194, 195, 195, 238, 238, 238, 238, 251, 251, 252, 252, 280, 280, 281, 281, 314, 314, 315, 315, 337, 337, 338, 338, 365, 365, 366, 366, 388, 388, 388, 388, 404, 404, 406, 406, 450, 450, 452, 452, 472, 472, 473, 473, 514, 514, 515, 515, 547, 547, 548, 548, 572, 572, 573, 573, 597, 597, 598, 598, 629, 629, 631, 631, 684, 684, 685, 685, 731, 731, 732, 732]}, "dispersion_cm-1": {"(ζ, 0, 0)": {"ζ = 0": [0, 0, 0, 64, 67, 77, 79, 82, 90, 91, 97, 98, 99, 102, 105, 107, 112, "…", 696, 727, 745, 747, 751], "ζ = 1/4*": [41, 43, 68, 74, 74, 76, 84, 84, 88, 92, 92, 96, 98, 101, 103, "…", 694, 724, 735, 742, 747], "ζ = 1/2": [58, 59, 74, 75, 75, 76, 81, 81, 87, 87, 93, 93, 97, 97, 104, "…", 687, 728, 730, 732, 735]}, "(0, ζ, 0)": {"ζ = 0": [0, 0, 0, 64, 67, 77, 80, 82, 90, 91, 97, 98, 99, 102, 107, 107, 111, 116, "…", 696, 727, 747, 747, 750], "ζ = 1/4*": [22, 26, 46, 58, 69, 70, 79, 81, 86, 95, 95, 99, 102, 104, 107, "…", 694, 730, 743, 749, 750], "ζ = 1/2": [43, 43, 50, 50, 77, 77, 80, 81, 88, 88, 94, 95, 102, 102, 107, 107, "…", 685, 737, 738, 749, 750]}, "(0, 0, ζ)": {"ζ = 0": [0, 0, 0, 64, 67, 77, 79, 82, 90, 91, 97, 99, 100, 102, 105, 107, 111, "…", 696, 738, 745, 747, 750], "ζ = 1/4*": [21, 23, 40, 58, 65, 72, 80, 85, 92, 94, 95, 98, 98, 102, 107, "…", 695, 740, 745, 748, 751], "ζ = 1/2": [41, 41, 44, 44, 78, 78, 82, 82, 87, 87, 94, 94, 98, 98, 108, 108, 112, 112, 124, 124, 130, 130, 139, 139, 140, 140, 151, 151, 160, 160, "…", 644, 644, 670, 670, 693, 693, 743, 743, 751, 751]}}, "density_of_states": {"bin_width_cm-1": 40, "percent_of_modes": [0, 6, 12, 9, 10, 3, 5, 7, 6, 6, 3, 6, 5, 4, 6, 4, 3, 2, 4]}, "mean_frequency_cm-1": 334, "mean_frequency_by_element_cm-1": {"Gd": 129, "Ir": 202, "O": 425}, "debye_temperature_of_the_mean_frequency_K": 642, "widest_gap_cm-1": 27, "branch_groups": [{"branches": 40, "range_cm-1": [0, 205], "kinetic_energy_percent": {"Gd": 57, "O": 22, "Ir": 21}}, {"branches": 8, "range_cm-1": [230, 264], "kinetic_energy_percent": {"O": 77, "Ir": 13}}, {"branches": 56, "range_cm-1": [277, 697], "kinetic_energy_percent": {"O": 95}}, {"branches": 4, "range_cm-1": [724, 751], "kinetic_energy_percent": {"O": 97}}], "zero_point_energy_meV_per_atom": 62.2, "vibrational_free_energy_meV_per_atom": {"50 K": 62, "100 K": 60, "200 K": 49, "298 K": 30, "600 K": -64, "1000 K": -244}, "vibrational_entropy_J_per_K_mol_atoms": {"50 K": 1.9, "100 K": 6.2, "200 K": 14.7, "298 K": 21.8, "600 K": 37.0, "1000 K": 49.2}, "isochoric_heat_capacity_J_per_K_mol_atoms": {"50 K": 3.9, "100 K": 9.0, "200 K": 15.8, "298 K": 19.5, "600 K": 23.3, "1000 K": 24.3}, "isochoric_specific_heat_at_298_K_J_per_g_K": 0.291, "mean_on_site_force_constant_N_per_m": {"Gd": 191, "Ir": 741, "O": 199}, "rms_displacement_along_one_axis_at_298_K_Å": {"Gd": 0.07, "Ir": 0.059, "O": 0.087}, "rms_displacement_along_one_axis_at_0_K_Å": {"Gd": 0.032, "Ir": 0.026, "O": 0.057}, "rms_displacement_by_axis_at_298_K_Å": {"Gd": {"a": 0.07, "b": 0.069, "c": 0.07}, "Ir": {"a": 0.057, "b": 0.059, "c": 0.06}, "O": {"a": 0.088, "b": 0.089, "c": 0.084}}}, "structure": {"cell": {"a": 5.303, "b": 9.189, "c": 9.9}, "sites": [["Gd", "4a", 0.0232, 0.1022, 0.4652], ["Gd", "4a", 0.0379, 0.2183, 0.8689], ["Ir", "4a", 0.0447, 0.4962, 0.3534], ["O", "4a", 0.0703, 0.8477, 0.0232], ["O", "4a", 0.1597, 0.941, 0.2928], ["O", "4a", 0.1763, 0.6338, 0.8185], ["O", "4a", 0.1846, 0.6404, 0.2374], ["O", "4a", 0.2303, 0.1122, 0.0705], ["O", "4a", 0.2499, 0.589, 0.4956]], "relaxed_in": "r²SCAN", "starting_structure": "a guess, made by putting other elements into another crystal's structure, and relaxing or resizing it with learned potentials"}, "ground_state": {"method": "r²SCAN", "program": "dft", "energy_above_hull_meV_per_atom": 0, "magnetic_order": "antiferromagnetic"}, "notes_on_the_results": {"notes": ["The zone's boundary is listed only where a wave doubles the cell. The softest mode there has 56% of its kinetic energy on Gd, 30% on Ir and 14% on O, and moves the atoms mostly along b.", "The forces are those of its calculated antiferromagnetic order at 0 K.", "The remaining notes are on the crystal's structure and ground state.", "The ground state's band edges weren't searched for again with spin–orbit coupling, so its gap with that may be too wide.", "Without a U, the gap in r²SCAN of a compound with moments on an open d shell can be several times too narrow."]}, "run_times": {"this_property": ["r²SCAN single point, 487 runs (spin-polarised): from 2.1 min (72 atoms, 32 k-points) to 12 min (144 atoms, 16 k-points) on 16 vCPUs, summing to 49 h.", "PBEsol+U single point, 3 runs (72 atoms, spin-polarised): from 41 s (12 k-points) to 2.0 min (64 k-points) on 16 vCPUs (AMD EPYC), summing to 4.4 min.", "PBEsol+U relaxation (72 atoms, 24 k-points, spin-polarised, 7 steps): 2.2 min on 16 vCPUs (AMD EPYC).", "PBEsol+U single point with band energies, 2 runs (72 atoms, 48 k-points, spin-polarised): 4.7 min (bands at 46 k-points) and 5.6 min (bands at 75 k-points) on 16 vCPUs (AMD EPYC).", "PBEsol+U DFPT permittivity and Born charges with their ground state (72 atoms, 36 k-points, further k-points of its own for the field's response, spin-polarised): 17 min on 16 vCPUs (AMD EPYC).", "phonopy, phonon spectrum and thermal properties from given force constants (36 atoms): 9 s on 4 vCPUs (AMD EPYC).", "phonopy, phonon density of states from given force constants (36 atoms): 4 s on 4 vCPUs (AMD EPYC).", "phonopy, phonon dispersion from given force constants (36 atoms): 2 s on 4 vCPUs (Intel Xeon).", "Together these used 793 vCPU-hours."]}}